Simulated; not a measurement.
{"material": "Fd-3m YNi₂(100) on P4/ncc Sr₃SiO₅(100)", "family": "metals on semiconductors and insulators", "design": {"substrate": "Sr3SiO5", "film": "YNi2", "fit": 1}, "method": "One abrupt interface between two stoichiometric slabs in vacuum, at 0 K, with the film strained to the substrate. Indices are on the axes of each space group's standard setting. Each crystal was relaxed beforehand in r²SCAN+rVV10 in VASP. The learned potential PET-MAD ranked its faces and endings, and with D3 chose the arrangement, and but for magnetic metals and some other magnets set the film's thinning and inner displacements and each slab's far face, which DFT holds as they are. r²SCAN+rVV10 in our DFT code (PAW, 480 eV, dipole correction) relaxed up to 6 Å on each side of the interface, and the same atoms of each slab alone, for up to three pairs of endings. The values are those of the pair with the highest work of separation less the cost of its two cuts, which is the potential's less what the bare slabs gain in DFT. Band edges are those of the unstrained bulk crystals in HSE06, plus any spin–orbit shift from r²SCAN in VASP, lined up by the atoms' potentials in each slab's middle, and followed to the interface along any field there.", "check_against_measurements": {"summary": "The barriers were compared with published measurements on 249 pairs, whatever face was measured and with a pair's two barriers related by its measured gap, and were 0.45 eV off for electrons and 0.53 for holes (root mean square), with the largest misses on wide gaps. Their differences between two substrates under one metal beat predicting none, though for electrons only narrowly without the gaps of over 5 eV, but those between two metals on one substrate didn't: they were 0.44 eV off against 0.38, though 70% of those measured at 0.2 eV or more had the right sign. The works were compared with those of 62 pairs, mostly from liquid drops on ceramics or glass and then raised by 28% (the median by which the solid metals' calculated surface energies exceed their liquids' measured surface tensions), and were 0.76 J/m² too high on average, most of all on nitrides, SiC and diamond, and their differences were worse than predicting none (1.04 against 0.54 J/m²). The dipole is unchecked. Where two metals' barriers were calculated to differ by 0.65 eV or more, the measured difference was typically a third of that, so a ranking of metals is the calculation's, and may not hold in real contacts. The 25 electron barriers that were calculated at 0.6 eV or less, with 1.5 eV or more for holes, were 0.5 eV too low on average. About a fifth of the library was added after this comparison: most of its magnets, ordered alloys and semimetals, every crystal of over 24 atoms, and those with Pr, Nd or a noble gas. Eleven electron barriers with those metals, seven of them Cr's, were then 0.77 eV off, or 0.43 without Cr on BN, which was 2.2 eV too low. Three more were stopped unfinished.", "properties": {"electron barrier": {"bar": "missed, with an error in a change of substrate of 0.63 eV, against a bar of 0.40 and 1.31 for predicting no change", "least_change_taken_as_resolved": "0.65 eV"}, "hole barrier": {"bar": "missed, with an error in a change of substrate of 0.80 eV, against a bar of 0.40 and 1.71 for predicting no change", "least_change_taken_as_resolved": "0.8 eV"}}, "failed": {"a barrier's change between two metals on one substrate": "an error of 0.44 eV, against a bar of 0.40 and 0.38 for predicting no change", "work of separation": "an error in a change of 1.04 J/m², against a bar of 0.45 and 0.54 for predicting no change"}}, "known_limit": "Against measurements of liquid metals on crystals with a gap, this method's works of separation did worse than predicting no change. They are those of ideal, clean faces, and can be many times the measured ones, above all on diamond, SiC and nitrides.", "warnings": ["Only those faces of Sr₃SiO₅ that have small cells were tried, so it may have one of lower energy.", "Nothing tests how far the two crystals would react in time, or whether this interface could be grown. Other faces, endings or oxygen contents can give very different values."], "caution": "Some of these results are doubtful; see the notes after them.", "substrate": {"formula": "Sr3SiO5", "space_group": "P4/ncc", "lattice_lengths_A": [6.902, 6.902, 10.787], "face": "(100)", "cells_in_the_ending": 1, "outer_planes_before_relaxing": "Sr, SrO₂ at 1.0 Å, O₂ at 1.4 Å, Sr₂Si₂O₂ at 2.2 Å (the cut goes through a plane of Sr₂O₂, and leaves it partly filled, with Sr)", "on_the_relaxed_bare_face": "each element's outermost atom lies at a depth of 0.0 Å for Sr, 0.8 Å for O and 1.8 Å for Si", "hse06_gap_eV": 5.61, "r2scan_rvv10_gap_without_spin_orbit_coupling_eV": 4.64, "spin_orbit_coupling_included": true, "bare_ionisation_energy_eV": 3.67, "bare_electron_affinity_eV": -1.94}, "film": {"formula": "YNi2", "space_group": "Fd-3m", "lattice_lengths_A": [7.101, 7.101, 7.101], "face": "(100)", "cells_in_the_ending": 1, "outer_planes_before_relaxing": "Y, Ni₂ at 0.9 Å, Y at 1.8 Å, Ni₂ at 2.7 Å", "on_the_relaxed_bare_face": "each element's outermost atom lies at a depth of 0.0 Å for Y and 2.0 Å for Ni", "note": "The lattice lengths are the unstrained crystal's, and the bare levels the strained film's.", "bare_work_function_eV": 2.76}, "fit": "6 cells of YNi₂(100) on 2 of Sr₃SiO₅(100), with [001] along [010], in 148.9 Å² and 342 atoms; the film is strained by +1.3% and −2.8% in the plane and +1.0% along its normal", "values": {"electron_barrier_eV": 1.41, "hole_barrier_eV": 4.2, "work_of_separation_J_per_m2": 1.68, "shortest_distance_across_A": 2.13, "interface_dipole_eV": 3.29}, "standard_errors": {"work_of_separation_J_per_m2": 0.06, "electron_barrier_eV": 0.13, "hole_barrier_eV": 0.13, "interface_dipole_eV": 0.41, "shortest_distance_across_A": 0.05}, "definitions": {"electron_barrier_eV": "The substrate's conduction edge less the Fermi level.", "hole_barrier_eV": "The Fermi level less the substrate's valence edge.", "work_of_separation_J_per_m2": "The energy to part the interface into two relaxed slabs, with the film still strained.", "shortest_distance_across_A": "The shortest distance between an atom of the substrate and one of the film.", "interface_dipole_eV": "How far joining raises the film's levels against the substrate's, from where a common vacuum level puts them.", "standard_errors": "Rough allowances for tied endings, a field in a slab, charge in r²SCAN's bands or a semimetal's gap on the k-mesh. They aren't statistical, and leave out the method's own error."}, "search": ["the learned potential PET-MAD, with D3's dispersion, relaxed 64 placings of 6 pairs of endings, and has a work of separation of 1.69 J/m² for this one", "Sr₃SiO₅ ends, before relaxing and in one cell of its face, in Sr, SrO₂ at 1.0 Å, O₂ at 1.4 Å, Sr₂Si₂O₂ at 2.2 Å (the cut goes through a plane of Sr₂O₂, and leaves it partly filled, with Sr)", "YNi₂ ends, before relaxing and in one cell of its face, in Y, Ni₂ at 0.9 Å, Y at 1.8 Å, Ni₂ at 2.7 Å"], "other_endings": ["in the same DFT with Sr₃SiO₅ ending in Sr₂O₂, O₂ at 0.6 Å, Sr₂Si₂O₂ at 1.3 Å, O₂ at 2.0 Å, which ranks 0.08 J/m² behind: electron barrier 1.41 eV, hole barrier 4.20 eV, dipole +2.52 eV and work of separation 1.56 J/m², with a bare ionisation energy of 4.44 eV for Sr₃SiO₅ and Y–O nearest across (its joined cell's furthest atom, of Y, moved 2.11 Å; less sure, for a field in a slab, a rearranged joined cell and a rearranged bare slab)", "in the same DFT with Sr₃SiO₅ ending in Sr₂, O₂ at 1.1 Å, O₂ at 1.4 Å, Sr₂Si₂O₂ at 2.2 Å, which ranks 0.16 J/m² behind: electron barrier 1.70 eV, hole barrier 3.91 eV, dipole +3.47 eV and work of separation 1.53 J/m², with a bare ionisation energy of 3.19 eV for Sr₃SiO₅ and Y–O nearest across (its joined cell's furthest atom, of Sr, moved 3.71 Å; less sure, for a field in a slab, states deep in a bare slab's gap, a rearranged joined cell, a rearranged bare slab and the start of a reaction or of mixing)", "another pair of endings ties with the first, in this ranking or in the potential's alone, so its values could have come first"], "bonding": "shortest distance across 2.13 Å (Y–O, the film's atom first); contacts within 1.17 times their covalent radii and 0.7 Å of both atoms' shortest: Y–O 7.4 per nm² at 2.13–2.56 Å, Ni–Sr 4.7 per nm² at 2.73–3.42 Å, Y–Sr 3.4 per nm² at 3.36–4.34 Å", "structure": {"cell_A": [[6.902, 0.0, 0.0], [0.0, 21.574, 0.0], [0.0, 0.0, 48.0]], "symbols": "Sr Sr O O O O Sr Sr Si Si O O O O O O Sr Sr Sr Sr O O O O Sr Sr Si Si O O O O O O Sr Sr Sr Sr O O O O Sr Sr Si Si O O O O O O Sr Sr Sr Sr O O O O Sr Sr Si Si O O O O O O Sr Sr Sr Sr O O O O Sr Sr Si Si O O O O O O Sr Sr Sr Sr O O O O Sr Sr Si Si O O O O O O Sr Sr Sr Sr O O O O Sr Sr Si Si O O O O O O Sr Sr Sr Sr O O O O Sr Sr Si Si O O O O O O Sr Sr Sr Sr O O O O Sr Sr Si Si O O O O O O Sr Sr Sr Sr O O O O Sr Sr Si Si O O O O O O Sr Sr Sr Sr O O O O Sr Sr Si Si O O O O O O Sr Sr Sr Sr O O O O Sr Sr Si Si O O O O O O Sr Sr Ni Ni Y Ni Ni Y Ni Ni Y Ni Ni Y Ni Ni Y Ni Ni Y Ni Ni Y Ni Ni Y Ni Ni Y Ni Ni Y Ni Ni Y Ni Ni Y Ni Ni Y Ni Ni Y Ni Ni Y Ni Ni Y Ni Ni Y Ni Ni Y Ni Ni Y Ni Ni Y Ni Ni Y Ni Ni Y Ni Ni Y Ni Ni Y Ni Ni Y Ni Ni Y Ni Ni Y Ni Ni Y Ni Ni Y Ni Ni Y Ni Ni Y Ni Ni Y Ni Ni Y Ni Ni Y Ni Ni Y Ni Ni Y Ni Ni Y Ni Ni Y Ni Ni Y Ni Ni Y Ni Ni Y Ni Ni Y", "substrate_atoms": 216, "positions_from_the_learned_potential_A": [[1.38, 2.73, 7.16], [2.3, 7.94, 7.92], [4.37, 6.33, 8.13], [2.42, 0.86, 8.03], [2.12, 4.75, 8.19], [4.69, 10.01, 8.26], [0.04, 10.72, 9.12], [6.66, 5.45, 9.17], [3.48, 0.02, 8.97], [3.39, 5.41, 9.03], [0.26, 7.85, 8.98], [0.05, 2.48, 8.9], [4.21, 4.3, 9.87], [2.54, 9.63, 9.66], [2.73, 6.49, 10.08], [4.05, 0.98, 10.16], [2.24, 2.72, 10.32], [4.81, 8.14, 10.12], [1.35, 8.12, 11.22], [5.57, 2.67, 11.04], [0.73, 4.37, 11.35], [6.17, 9.78, 11.36], [5.87, 6.36, 11.61], [1.05, 0.95, 11.63], [3.47, 0.05, 12.44], [3.48, 5.47, 12.38], [6.89, 21.57, 12.42], [0.01, 5.38, 12.41], [3.44, 2.96, 12.48], [3.49, 8.37, 12.45], [1.08, 6.39, 13.14], [5.83, 0.99, 13.14], [6.18, 4.4, 13.49], [0.72, 9.79, 13.49], [1.28, 2.7, 13.69], [5.62, 8.09, 13.69], [2.17, 8.09, 14.58], [4.73, 2.7, 14.58], [4.18, 6.39, 14.79], [2.73, 0.99, 14.79], [2.38, 4.4, 15.14], [4.53, 9.79, 15.14], [0.0, 10.71, 15.86], [0.0, 5.32, 15.86], [3.45, 0.0, 15.86], [3.45, 5.39, 15.86], [0.0, 7.81, 15.86], [0.0, 2.42, 15.86], [4.53, 4.4, 16.59], [2.38, 9.79, 16.59], [2.73, 6.39, 16.94], [4.18, 0.99, 16.94], [2.17, 2.7, 17.14], [4.73, 8.09, 17.14], [1.28, 8.09, 18.04], [5.62, 2.7, 18.04], [0.72, 4.4, 18.24], [6.18, 9.79, 18.24], [5.83, 6.39, 18.59], [1.08, 0.99, 18.59], [3.45, 0.08, 19.32], [3.45, 5.47, 19.32], [0.0, 0.0, 19.32], [0.0, 5.39, 19.32], [3.45, 2.98, 19.32], [3.45, 8.37, 19.32], [1.08, 6.39, 20.04], [5.83, 0.99, 20.04], [6.18, 4.4, 20.39], [0.72, 9.79, 20.39], [1.28, 2.7, 20.6], [5.62, 8.09, 20.6], [2.17, 8.09, 21.49], [4.73, 2.7, 21.49], [4.18, 6.39, 21.69], [2.73, 0.99, 21.69], [2.38, 4.4, 22.04], [4.53, 9.79, 22.04], [0.02, 10.78, 22.69], [6.9, 5.33, 22.62], [3.44, 0.02, 22.79], [3.45, 5.4, 22.78], [0.01, 7.73, 22.82], [0.02, 2.37, 22.86], [4.53, 4.4, 23.49], [2.49, 9.83, 23.62], [2.8, 6.42, 23.86], [4.07, 1.04, 23.91], [2.08, 2.87, 24.15], [4.81, 8.02, 24.07], [1.32, 8.0, 24.95], [5.57, 2.73, 24.93], [0.51, 4.62, 24.94], [6.3, 9.67, 24.95], [6.08, 6.7, 26.1], [0.82, 1.38, 25.9], [3.11, 0.1, 26.2], [3.76, 5.78, 27.12], [6.77, 0.09, 26.26], [6.88, 5.3, 26.31], [3.12, 3.01, 26.7], [3.51, 8.43, 26.57], [1.26, 5.48, 27.35], [5.4, 0.65, 26.91], [5.97, 4.13, 27.03], [1.05, 9.95, 26.87], [5.73, 8.8, 27.58], [4.69, 2.48, 28.54], [1.38, 13.52, 7.16], [2.3, 18.73, 7.92], [4.37, 17.12, 8.13], [2.42, 11.65, 8.03], [2.12, 15.53, 8.19], [4.69, 20.8, 8.26], [0.04, 21.5, 9.12], [6.66, 16.23, 9.17], [3.48, 10.81, 8.97], [3.39, 16.2, 9.03], [0.26, 18.64, 8.98], [0.05, 13.27, 8.9], [4.21, 15.09, 9.87], [2.54, 20.41, 9.66], [2.73, 17.28, 10.08], [4.05, 11.77, 10.16], [2.24, 13.5, 10.32], [4.81, 18.93, 10.12], [1.35, 18.91, 11.22], [5.57, 13.46, 11.04], [0.73, 15.16, 11.35], [6.17, 20.56, 11.36], [5.87, 17.14, 11.61], [1.05, 11.74, 11.63], [3.47, 10.83, 12.44], [3.48, 16.25, 12.38], [6.89, 10.78, 12.42], [0.01, 16.17, 12.41], [3.44, 13.75, 12.48], [3.49, 19.16, 12.45], [1.08, 17.18, 13.14], [5.83, 11.78, 13.14], [6.18, 15.19, 13.49], [0.72, 20.58, 13.49], [1.28, 13.48, 13.69], [5.62, 18.88, 13.69], [2.17, 18.88, 14.58], [4.73, 13.48, 14.58], [4.18, 17.18, 14.79], [2.73, 11.78, 14.79], [2.38, 15.19, 15.14], [4.53, 20.58, 15.14], [0.0, 21.5, 15.86], [0.0, 16.11, 15.86], [3.45, 10.79, 15.86], [3.45, 16.18, 15.86], [0.0, 18.6, 15.86], [0.0, 13.2, 15.86], [4.53, 15.19, 16.59], [2.38, 20.58, 16.59], [2.73, 17.18, 16.94], [4.18, 11.78, 16.94], [2.17, 13.48, 17.14], [4.73, 18.88, 17.14], [1.28, 18.88, 18.04], [5.62, 13.48, 18.04], [0.72, 15.19, 18.24], [6.18, 20.58, 18.24], [5.83, 17.18, 18.59], [1.08, 11.78, 18.59], [3.45, 10.86, 19.32], [3.45, 16.26, 19.32], [0.0, 10.79, 19.32], [0.0, 16.18, 19.32], [3.45, 13.77, 19.32], [3.45, 19.16, 19.32], [1.08, 17.18, 20.04], [5.83, 11.78, 20.04], [6.18, 15.19, 20.39], [0.72, 20.58, 20.39], [1.28, 13.48, 20.6], [5.62, 18.88, 20.6], [2.17, 18.88, 21.49], [4.73, 13.48, 21.49], [4.18, 17.18, 21.69], [2.73, 11.78, 21.69], [2.38, 15.19, 22.04], [4.53, 20.58, 22.04], [0.02, 21.52, 22.67], [6.87, 16.1, 22.66], [3.49, 10.81, 22.74], [3.45, 16.2, 22.76], [6.86, 18.55, 22.83], [6.9, 13.28, 22.69], [4.51, 15.25, 23.55], [2.39, 20.6, 23.58], [2.76, 17.21, 23.85], [4.27, 11.85, 23.72], [2.12, 13.62, 24.02], [4.78, 18.89, 24.11], [1.23, 18.81, 24.91], [5.74, 13.48, 24.85], [0.51, 15.3, 25.04], [6.38, 20.68, 25.02], [5.81, 17.27, 25.94], [0.87, 11.9, 25.11], [3.26, 11.06, 25.8], [3.53, 16.04, 26.1], [0.03, 10.81, 25.92], [0.03, 16.14, 26.37], [3.55, 13.66, 26.04], [3.33, 19.22, 26.46], [1.34, 17.02, 26.8], [5.66, 11.43, 26.71], [6.41, 15.11, 27.54], [0.74, 20.68, 27.28], [5.43, 19.28, 27.66], [4.62, 13.16, 28.08], [0.04, 7.5, 40.84], [1.77, 5.67, 40.84], [4.36, 6.58, 40.54], [0.02, 5.67, 39.25], [1.79, 7.5, 39.25], [6.08, 8.38, 38.46], [0.06, 3.88, 37.53], [5.21, 5.7, 37.53], [0.91, 6.58, 36.65], [0.04, 9.28, 35.75], [5.22, 7.48, 35.75], [6.07, 4.8, 34.88], [0.02, 7.47, 33.96], [1.76, 5.66, 33.98], [4.33, 6.57, 33.04], [0.04, 5.67, 32.22], [1.71, 7.34, 32.21], [5.65, 8.68, 31.07], [0.11, 3.86, 30.55], [5.21, 5.75, 30.47], [0.77, 6.32, 29.53], [0.04, 14.69, 40.84], [1.77, 12.86, 40.84], [4.36, 13.77, 40.54], [0.02, 12.86, 39.25], [1.79, 14.69, 39.25], [6.08, 15.57, 38.46], [0.06, 11.07, 37.53], [5.21, 12.89, 37.53], [0.91, 13.77, 36.65], [0.04, 16.47, 35.75], [5.22, 14.67, 35.75], [6.05, 12.0, 34.86], [0.11, 14.62, 34.06], [1.85, 12.86, 33.99], [4.58, 14.03, 32.92], [0.21, 12.87, 32.23], [1.83, 14.6, 32.25], [5.01, 16.59, 30.1], [0.11, 11.14, 30.55], [5.41, 13.11, 30.67], [0.76, 14.4, 29.52], [3.49, 11.09, 40.84], [5.22, 9.27, 40.84], [0.9, 10.18, 40.54], [3.47, 9.27, 39.25], [5.24, 11.09, 39.25], [2.63, 11.98, 38.46], [3.51, 7.47, 37.53], [1.76, 9.29, 37.53], [4.36, 10.18, 36.65], [3.49, 12.87, 35.75], [1.77, 11.08, 35.75], [2.62, 8.38, 34.87], [3.49, 11.09, 33.96], [5.19, 9.26, 33.95], [0.85, 10.18, 33.07], [3.34, 9.25, 32.24], [5.24, 11.18, 32.26], [2.8, 11.82, 31.07], [3.28, 7.34, 30.37], [1.43, 9.09, 30.65], [2.46, 9.2, 28.42], [0.04, 0.3, 40.84], [1.77, 20.06, 40.84], [4.36, 20.96, 40.54], [0.02, 20.05, 39.25], [1.79, 0.3, 39.25], [6.08, 1.19, 38.46], [0.06, 18.26, 37.53], [5.21, 20.08, 37.53], [0.91, 20.97, 36.65], [0.04, 2.09, 35.75], [5.22, 0.29, 35.75], [6.17, 19.11, 34.83], [0.04, 0.31, 33.99], [1.77, 20.07, 33.98], [4.36, 20.96, 33.15], [0.06, 20.12, 32.21], [1.74, 0.32, 32.21], [5.95, 1.32, 31.4], [0.15, 18.53, 30.37], [5.23, 20.14, 30.55], [0.88, 21.22, 29.53], [3.49, 18.28, 40.84], [5.22, 16.46, 40.84], [0.9, 17.37, 40.54], [3.47, 16.46, 39.25], [5.24, 18.28, 39.25], [2.63, 19.17, 38.46], [3.51, 14.66, 37.53], [1.76, 16.48, 37.53], [4.36, 17.37, 36.65], [3.49, 20.07, 35.75], [1.77, 18.27, 35.75], [2.61, 15.6, 34.85], [3.46, 18.29, 34.0], [5.18, 16.51, 34.06], [0.62, 17.0, 32.71], [3.48, 16.51, 32.29], [5.22, 18.32, 32.24], [2.7, 19.11, 31.36], [3.38, 14.56, 30.48], [1.99, 16.57, 30.39], [2.12, 18.41, 28.22], [3.49, 3.9, 40.84], [5.22, 2.08, 40.84], [0.9, 2.99, 40.54], [3.47, 2.07, 39.25], [5.24, 3.9, 39.25], [2.63, 4.78, 38.46], [3.51, 0.28, 37.53], [1.76, 2.1, 37.53], [4.36, 2.99, 36.65], [3.49, 5.68, 35.75], [1.77, 3.89, 35.75], [2.62, 1.19, 34.89], [3.5, 3.89, 33.97], [5.22, 2.1, 33.99], [0.95, 3.04, 33.1], [3.45, 2.05, 32.2], [5.24, 3.9, 32.22], [2.86, 4.51, 31.08], [3.44, 0.19, 30.46], [1.75, 2.04, 30.37], [1.27, 3.09, 27.73]], "relaxed_positions_A": [[1.38, 2.73, 7.16], [2.3, 7.94, 7.92], [4.37, 6.33, 8.13], [2.42, 0.86, 8.03], [2.12, 4.75, 8.19], [4.69, 10.01, 8.26], [0.04, 10.72, 9.12], [6.66, 5.45, 9.17], [3.48, 0.02, 8.97], [3.39, 5.41, 9.03], [0.26, 7.85, 8.98], [0.05, 2.48, 8.9], [4.21, 4.3, 9.87], [2.54, 9.63, 9.66], [2.73, 6.49, 10.08], [4.05, 0.98, 10.16], [2.24, 2.72, 10.32], [4.81, 8.14, 10.12], [1.35, 8.12, 11.22], [5.57, 2.67, 11.04], [0.73, 4.37, 11.35], [6.17, 9.78, 11.36], [5.87, 6.36, 11.61], [1.05, 0.95, 11.63], [3.47, 0.05, 12.44], [3.48, 5.47, 12.38], [6.89, 21.57, 12.42], [0.01, 5.38, 12.41], [3.44, 2.96, 12.48], [3.49, 8.37, 12.45], [1.08, 6.39, 13.14], [5.83, 0.99, 13.14], [6.18, 4.4, 13.49], [0.72, 9.79, 13.49], [1.28, 2.7, 13.69], [5.62, 8.09, 13.69], [2.17, 8.09, 14.58], [4.73, 2.7, 14.58], [4.18, 6.39, 14.79], [2.73, 0.99, 14.79], [2.38, 4.4, 15.14], [4.53, 9.79, 15.14], [0.0, 10.71, 15.86], [0.0, 5.32, 15.86], [3.45, 0.0, 15.86], [3.45, 5.39, 15.86], [0.0, 7.81, 15.86], [0.0, 2.42, 15.86], [4.53, 4.4, 16.59], [2.38, 9.79, 16.59], [2.73, 6.39, 16.94], [4.18, 0.99, 16.94], [2.17, 2.7, 17.14], [4.73, 8.09, 17.14], [1.28, 8.09, 18.04], [5.62, 2.7, 18.04], [0.72, 4.4, 18.24], [6.18, 9.79, 18.24], [5.83, 6.39, 18.59], [1.08, 0.99, 18.59], [3.45, 0.08, 19.32], [3.45, 5.47, 19.32], [0.0, 0.0, 19.32], [0.0, 5.39, 19.32], [3.45, 2.98, 19.32], [3.45, 8.37, 19.32], [1.08, 6.39, 20.04], [5.83, 0.99, 20.04], [6.18, 4.4, 20.39], [0.72, 9.79, 20.39], [1.28, 2.7, 20.6], [5.62, 8.09, 20.6], [2.17, 8.09, 21.49], [4.73, 2.7, 21.49], [4.18, 6.39, 21.69], [2.73, 0.99, 21.69], [2.38, 4.4, 22.04], [4.53, 9.79, 22.04], [0.02, 10.78, 22.71], [6.9, 5.31, 22.65], [3.44, 0.02, 22.79], [3.46, 5.4, 22.78], [0.01, 7.72, 22.79], [0.02, 2.38, 22.82], [4.54, 4.4, 23.48], [2.47, 9.82, 23.59], [2.78, 6.42, 23.86], [4.07, 1.04, 23.9], [2.07, 2.86, 24.15], [4.8, 8.01, 24.07], [1.3, 8.0, 24.96], [5.55, 2.72, 24.96], [0.52, 4.6, 24.96], [6.26, 9.66, 24.93], [6.05, 6.68, 26.03], [0.81, 1.37, 25.85], [3.1, 0.08, 26.22], [3.73, 5.74, 27.03], [6.75, 0.1, 26.26], [6.86, 5.3, 26.32], [3.11, 3.07, 26.61], [3.47, 8.4, 26.54], [1.22, 5.52, 27.36], [5.39, 0.72, 26.87], [5.96, 4.12, 27.02], [1.01, 9.91, 26.85], [5.67, 8.77, 27.54], [4.66, 2.48, 28.54], [1.38, 13.52, 7.16], [2.3, 18.73, 7.92], [4.37, 17.12, 8.13], [2.42, 11.65, 8.03], [2.12, 15.53, 8.19], [4.69, 20.8, 8.26], [0.04, 21.5, 9.12], [6.66, 16.23, 9.17], [3.48, 10.81, 8.97], [3.39, 16.2, 9.03], [0.26, 18.64, 8.98], [0.05, 13.27, 8.9], [4.21, 15.09, 9.87], [2.54, 20.41, 9.66], [2.73, 17.28, 10.08], [4.05, 11.77, 10.16], [2.24, 13.5, 10.32], [4.81, 18.93, 10.12], [1.35, 18.91, 11.22], [5.57, 13.46, 11.04], [0.73, 15.16, 11.35], [6.17, 20.56, 11.36], [5.87, 17.14, 11.61], [1.05, 11.74, 11.63], [3.47, 10.83, 12.44], [3.48, 16.25, 12.38], [6.89, 10.78, 12.42], [0.01, 16.17, 12.41], [3.44, 13.75, 12.48], [3.49, 19.16, 12.45], [1.08, 17.18, 13.14], [5.83, 11.78, 13.14], [6.18, 15.19, 13.49], [0.72, 20.58, 13.49], [1.28, 13.48, 13.69], [5.62, 18.88, 13.69], [2.17, 18.88, 14.58], [4.73, 13.48, 14.58], [4.18, 17.18, 14.79], [2.73, 11.78, 14.79], [2.38, 15.19, 15.14], [4.53, 20.58, 15.14], [0.0, 21.5, 15.86], [0.0, 16.11, 15.86], [3.45, 10.79, 15.86], [3.45, 16.18, 15.86], [0.0, 18.6, 15.86], [0.0, 13.2, 15.86], [4.53, 15.19, 16.59], [2.38, 20.58, 16.59], [2.73, 17.18, 16.94], [4.18, 11.78, 16.94], [2.17, 13.48, 17.14], [4.73, 18.88, 17.14], [1.28, 18.88, 18.04], [5.62, 13.48, 18.04], [0.72, 15.19, 18.24], [6.18, 20.58, 18.24], [5.83, 17.18, 18.59], [1.08, 11.78, 18.59], [3.45, 10.86, 19.32], [3.45, 16.26, 19.32], [0.0, 10.79, 19.32], [0.0, 16.18, 19.32], [3.45, 13.77, 19.32], [3.45, 19.16, 19.32], [1.08, 17.18, 20.04], [5.83, 11.78, 20.04], [6.18, 15.19, 20.39], [0.72, 20.58, 20.39], [1.28, 13.48, 20.6], [5.62, 18.88, 20.6], [2.17, 18.88, 21.49], [4.73, 13.48, 21.49], [4.18, 17.18, 21.69], [2.73, 11.78, 21.69], [2.38, 15.19, 22.04], [4.53, 20.58, 22.04], [0.01, 21.5, 22.7], [6.87, 16.09, 22.67], [3.48, 10.8, 22.75], [3.44, 16.2, 22.76], [6.86, 18.58, 22.81], [6.89, 13.29, 22.66], [4.51, 15.25, 23.54], [2.38, 20.6, 23.56], [2.75, 17.23, 23.83], [4.26, 11.85, 23.73], [2.12, 13.61, 24.02], [4.78, 18.89, 24.13], [1.23, 18.81, 24.94], [5.74, 13.47, 24.87], [0.52, 15.3, 24.99], [6.36, 20.67, 25.03], [5.83, 17.26, 25.9], [0.85, 11.88, 25.08], [3.23, 11.08, 25.85], [3.56, 16.06, 26.07], [0.0, 10.8, 25.92], [0.06, 16.12, 26.33], [3.55, 13.65, 26.03], [3.33, 19.2, 26.45], [1.36, 17.01, 26.77], [5.65, 11.43, 26.7], [6.45, 15.05, 27.47], [0.71, 20.7, 27.29], [5.43, 19.27, 27.68], [4.68, 13.19, 28.09], [0.07, 7.49, 40.9], [1.81, 5.67, 40.9], [4.39, 6.58, 40.6], [0.06, 5.67, 39.31], [1.83, 7.49, 39.3], [6.12, 8.38, 38.52], [0.09, 3.87, 37.59], [5.24, 5.7, 37.59], [0.94, 6.58, 36.71], [0.08, 9.28, 35.81], [5.26, 7.48, 35.81], [6.11, 4.8, 34.93], [0.06, 7.47, 34.01], [1.8, 5.66, 34.02], [4.38, 6.58, 33.06], [0.07, 5.68, 32.23], [1.76, 7.32, 32.24], [5.68, 8.73, 31.04], [0.13, 3.86, 30.56], [5.23, 5.76, 30.47], [0.8, 6.32, 29.57], [0.07, 14.69, 40.9], [1.81, 12.86, 40.9], [4.39, 13.77, 40.6], [0.06, 12.86, 39.31], [1.83, 14.69, 39.3], [6.12, 15.57, 38.52], [0.09, 11.07, 37.59], [5.24, 12.89, 37.59], [0.94, 13.77, 36.71], [0.08, 16.47, 35.81], [5.26, 14.67, 35.81], [6.07, 12.01, 34.9], [0.15, 14.6, 34.13], [1.88, 12.86, 34.04], [4.62, 14.04, 32.91], [0.25, 12.86, 32.28], [1.86, 14.57, 32.29], [5.02, 16.62, 30.17], [0.15, 11.19, 30.58], [5.46, 13.07, 30.7], [0.8, 14.4, 29.52], [3.53, 11.09, 40.9], [5.26, 9.27, 40.9], [0.94, 10.18, 40.6], [3.51, 9.26, 39.31], [5.28, 11.09, 39.3], [2.67, 11.97, 38.52], [3.55, 7.47, 37.59], [1.79, 9.29, 37.59], [4.39, 10.18, 36.71], [3.53, 12.87, 35.81], [1.81, 11.08, 35.81], [2.65, 8.37, 34.91], [3.52, 11.07, 34.01], [5.22, 9.26, 34.01], [0.88, 10.17, 33.1], [3.39, 9.23, 32.29], [5.27, 11.15, 32.3], [2.85, 11.79, 31.09], [3.33, 7.35, 30.39], [1.49, 9.09, 30.7], [2.4, 9.14, 28.38], [0.07, 0.3, 40.9], [1.81, 20.05, 40.9], [4.39, 20.96, 40.6], [0.06, 20.05, 39.31], [1.83, 0.3, 39.3], [6.12, 1.19, 38.52], [0.09, 18.26, 37.59], [5.24, 20.08, 37.59], [0.94, 20.96, 36.71], [0.08, 2.09, 35.81], [5.26, 0.29, 35.81], [6.23, 19.09, 34.86], [0.09, 0.32, 34.03], [1.81, 20.08, 34.03], [4.41, 20.99, 33.2], [0.1, 20.13, 32.25], [1.75, 0.33, 32.23], [6.0, 1.34, 31.41], [0.21, 18.54, 30.4], [5.26, 20.14, 30.59], [0.94, 21.21, 29.54], [3.53, 18.28, 40.9], [5.26, 16.46, 40.9], [0.94, 17.37, 40.6], [3.51, 16.46, 39.31], [5.28, 18.28, 39.3], [2.67, 19.17, 38.52], [3.55, 14.66, 37.59], [1.79, 16.48, 37.59], [4.39, 17.37, 36.71], [3.53, 20.07, 35.81], [1.81, 18.27, 35.81], [2.65, 15.59, 34.88], [3.51, 18.28, 34.06], [5.22, 16.5, 34.12], [0.62, 16.94, 32.73], [3.53, 16.53, 32.34], [5.27, 18.34, 32.28], [2.72, 19.12, 31.46], [3.41, 14.56, 30.52], [2.01, 16.57, 30.46], [2.15, 18.31, 28.27], [3.53, 3.9, 40.9], [5.26, 2.08, 40.9], [0.94, 2.98, 40.6], [3.51, 2.07, 39.31], [5.28, 3.9, 39.3], [2.67, 4.78, 38.52], [3.55, 0.28, 37.59], [1.79, 2.1, 37.59], [4.39, 2.99, 36.71], [3.53, 5.68, 35.81], [1.81, 3.88, 35.81], [2.65, 1.2, 34.93], [3.54, 3.9, 34.02], [5.25, 2.11, 34.04], [0.99, 3.06, 33.13], [3.49, 2.05, 32.21], [5.27, 3.9, 32.25], [2.92, 4.49, 31.11], [3.51, 0.19, 30.51], [1.78, 2.05, 30.32], [1.27, 3.1, 27.69]], "largest_force_eV_per_A": 0.065}, "notes_on_the_results": {"warnings": ["The slab of Sr₃SiO₅ carries a field, by which its levels are put 0.88 eV lower at the interface than in its middle. The values are less sure for that.", "Alone, the slab of Sr₃SiO₅ has states deep in its gap, as a face that isn't fully reconstructed does. Its bare levels, the dipole and the work may therefore be far from a real surface's, and so may the line-up where the crystals hardly bond.", "The joined cell has rearranged, moving an atom of Y in YNi₂ by 3.6 Å, and another search could end elsewhere.", "The crystals have begun to react or mix, and the values include that. These atoms have lost at least half of their shortest bonds to their own crystal, and are bonded to the other: 3 Y of YNi₂ (from Ni to O).", "Alone, the slab of YNi₂ has rearranged, moving an atom of Y by 3.3 Å. Its bare levels are that slab's, and the work is measured against it."]}, "run_times": ["structure search with the learned potential PET-MAD and D3 (342 atoms): 1,840 s on 16 vCPUs (AMD EPYC).", "r²SCAN+rVV10 potentials and edges of a bulk crystal in our DFT code (36 atoms): 10 s on 16 vCPUs (AMD EPYC).", "HSE06 band edges of a bulk crystal in our DFT code (36 atoms): 8 s on 60 vCPUs (AMD EPYC).", "r²SCAN+rVV10 relaxation of a slab in our DFT code, 5 runs (342 atoms): 8,912 to 14,911 s each on 60 vCPUs (AMD EPYC, Intel Xeon).", "r²SCAN+rVV10 single point of a slab in our DFT code, 3 runs (342 atoms): 4,597 to 8,065 s each on 60 vCPUs (Intel Xeon).", "r²SCAN+rVV10 relaxation of a slab in our DFT code, 4 runs (126 to 216 atoms): 328 to 710 s each on 16 vCPUs (Intel Xeon).", "r²SCAN+rVV10 single point of a slab in our DFT code, 4 runs (126 to 216 atoms): 254 to 423 s each on 16 vCPUs (Intel Xeon).", "r²SCAN+rVV10 relaxation of a slab in our DFT code, with no result as it stopped with an error, 10 runs: 763 to 5,135 s each on 16 vCPUs (Intel Xeon)."]}